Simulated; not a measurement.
{"series": "Adsorption of MeOH on bare TiO₂ and SrTiO₃", "what_changes": "the form and face", "about": "These values are gathered from the members' own records, and the series may have further members that aren't given here. A pair of members is compared in the methods that have both. The methods disagree on it if two put it in opposite orders, each by more than any stated margin, and it's otherwise too close to tell if one is within that margin. Signs are counted likewise. A percentage is null where the mean size is within the margin. Agreement between methods doesn't show that they're right.", "quantities": [{"quantity": "adsorption energy, in eV", "methods_and_checks": ["Plane-wave PAW DFT, with one adsorbate in a periodic slab's cell. A learned potential proposed the poses, r²SCAN+rVV10 relaxed the best, and the other functionals took its lowest structure, which they relaxed again on metals and left as it was elsewhere, so another form may be lower in them. Each value is for the lowest structure found in which the adsorbate stays whole, counted from the clean slab and the free adsorbate, and is negative for binding. A member that reacted in every start, or in effect in its lowest structure, is missing. Reactions weren't searched for and no barrier was calculated, so a member with no remark on a lower product may be only metastable too. Members can also differ in their cell, as each one's coverage shows, and unlike surfaces in their slab's thickness and in how fully they're ended."], "members": [{"member": "bare rutile TiO₂(110)", "note": "0.9 per nm²; O bonded to the surface's Ti at 2.15 Å, hydrogen-bonded", "r²SCAN+rVV10": -1.38, "rev-vdW-DF2": -1.21, "RPBE-D3": -1.1, "HSE06-D3": -1.32, "ωB97M-V": -1.37}, {"member": "bare anatase TiO₂(101)", "note": "0.9 per nm²; O bonded to the surface's Ti at 2.20 Å", "r²SCAN+rVV10": -1.18, "rev-vdW-DF2": -1.02, "RPBE-D3": -0.94, "HSE06-D3": -1.1, "ωB97M-V": -1.17}, {"member": "bare anatase TiO₂(001)", "note": "0.8 per nm²; O bonded to the surface's Ti at 2.14 Å; counted from a metastable form of the clean slab; the search also met a lower product of a reaction, at -2.34 eV in r²SCAN+rVV10", "r²SCAN+rVV10": -1.11, "rev-vdW-DF2": -0.95, "RPBE-D3": -0.82, "HSE06-D3": -1.05, "ωB97M-V": -1.09}, {"member": "bare tetragonal SrTiO₃(001), TiO₂-ended", "note": "0.8 per nm²; O bonded to the surface's Ti at 2.16 Å", "r²SCAN+rVV10": -1.13, "rev-vdW-DF2": -0.98, "RPBE-D3": -0.9, "HSE06-D3": -1.12, "ωB97M-V": -1.17}], "agreement": {"margin": 0.05, "all methods": {"on_each_member's_sign": {"agree": 4, "disagree": 0}, "on_each_pair's_order": {"agree": 3, "disagree": 0, "too_close_to_tell": 3}}, "rev-vdW-DF2 against r²SCAN+rVV10": {"on_each_member's_sign": {"agree": 4, "disagree": 0}, "on_each_pair's_order": {"agree": 4, "disagree": 0, "too_close_to_tell": 2}, "mean_difference": 0.16, "mean_absolute_difference_as_percent_of_the_mean_size": 13.3, "mean_absolute_difference_in_changes_between_members_as_percent_of_their_mean_size": 7.0}, "RPBE-D3 against r²SCAN+rVV10": {"on_each_member's_sign": {"agree": 4, "disagree": 0}, "on_each_pair's_order": {"agree": 4, "disagree": 0, "too_close_to_tell": 2}, "mean_difference": 0.26, "mean_absolute_difference_as_percent_of_the_mean_size": 21.7, "mean_absolute_difference_in_changes_between_members_as_percent_of_their_mean_size": 25.6}, "HSE06-D3 against r²SCAN+rVV10": {"on_each_member's_sign": {"agree": 4, "disagree": 0}, "on_each_pair's_order": {"agree": 3, "disagree": 0, "too_close_to_tell": 3}, "mean_difference": 0.0525, "mean_absolute_difference_as_percent_of_the_mean_size": 4.4, "mean_absolute_difference_in_changes_between_members_as_percent_of_their_mean_size": 24.4}, "ωB97M-V against r²SCAN+rVV10": {"on_each_member's_sign": {"agree": 4, "disagree": 0}, "on_each_pair's_order": {"agree": 4, "disagree": 0, "too_close_to_tell": 2}, "mean_difference": 0.0, "mean_absolute_difference_as_percent_of_the_mean_size": 1.7, "mean_absolute_difference_in_changes_between_members_as_percent_of_their_mean_size": 20.9}}}]}